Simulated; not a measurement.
{"property": "segregation of a dopant, solute or vacancy to a planar fault", "host": "GaAs", "host_structure": "zinc-blende", "fault": "intrinsic stacking fault on (1 1 1)", "guest": "Ge on a site of Ga, at a charge of +1", "series": ["Guests on sites of Ga at the intrinsic stacking fault on (1 1 1) in zinc-blende GaAs"], "definition": "A segregation energy is that of the cell with the guest at a site, less that with it at the reference, 12.7 Å from the fault's middle. A negative one means that the fault binds the guest. The cell has a uniform background of opposite charge, and no free carriers. The record is for this charge alone, which needn't be the stable one. The fault is polar: in r²SCAN an electron's potential energy steps by +0.002 eV across it, as the height rises towards the cation face. So a positive guest lies 0.002 eV higher anywhere below the fault, until free carriers screen the step. Its energies are shifted to count from the crystal on the other side, with the repeated cell's own field taken out. Every method takes r²SCAN's step, so they agree more than they otherwise would. ", "method": "r²SCAN in VASP 6.6.1, with plane waves and PAW, in a fixed periodic cell of 192 sites, in which the faults lie 26 Å apart and the guest 13.9 Å from its images. The learned potential PET-MAD, which knows no charge, relaxed 20 starts, with the guest or its neighbours pushed off each site. r²SCAN relaxed every atom, from each ideal site, shaken and without symmetry. It took the PAW files As, Ga and Ge_d, and our own optimiser moved the atoms. Any Bader charges are critic2's, on VASP's grid, and any moments are within the PAW spheres. The plane waves had a cutoff of 390 eV, with Gaussian smearing of 0.01 eV, and energies are taken to zero width. The k-mesh was 2×2×1, shifted off Γ. Each final structure was run with and without spin, unless it had closed shells and a gap of over 0.4 eV, and the lower state kept. HSE06 and PBEsol repeated the main sites as single points on r²SCAN's structures, at 390 and 390 eV. The structures were scaled by 1.002 for PBEsol, which brings the pure host to that functional's own volume. HSE06 began from r²SCAN's spin, at the one k-point (¼, ¼, ¼) and with a coarser grid for the orbitals, and its energies add r²SCAN's change from those to its own mesh and grid. There is no spin–orbit coupling, and no vibration or temperature. Neighbours are listed out to 3.00 Å, or to 1.22 times the nearest one's distance if that is more. The clean fault's and the perfect crystal's values are from smaller cells, with their own meshes and cutoffs. VASP's warning BRMIX is harmless where it comes from starting a charged cell with neutral atoms' densities.", "known_errors": "No segregation energy has been checked against a measurement. Wider or longer cells moved ten guests' energies by 0.003 eV (3%) on average, and at most by 0.019. A search with about three times the starts, and harder shakes, changed one of 32 cases drawn at random by over 0.01 eV: an interstitial H, by 0.08. None of those guests had a lone pair. Any checks and tests that are quoted were made in another program, our DFT code, on like cells. On 33 cases in semiconductors, the two programs' segregation energies differed on average by 0.005 eV (2%) in r²SCAN and 0.004 (2%) in HSE06, and at most by 0.04 of 1.5 eV.", "segregation_energy_on_the_site_nearest_the_fault's_middle_eV": {"r2SCAN": -0.006, "HSE06": -0.004, "PBEsol": -0.006}, "agreement": "Every method is within 0.01 of zero.", "sites": [{"height_ang": 0.41, "segregation_energy_eV": {"r2SCAN": -0.006, "HSE06": -0.004, "PBEsol": -0.006}, "r2SCAN": {"without_the_guest": {"stacking": "hexagonal", "neighbours_ang": "3 As at 2.459, 1 As at 2.467"}, "neighbours_ang": "3 As at 2.460, 1 As at 2.470", "move_off_the_site_ang": 0.0, "bader_charge_e": 0.5, "gap_on_a_mesh_that_misses_the_band_edges_eV": 1.4}}, {"height_ang": -2.88, "segregation_energy_eV": {"r2SCAN": 0.002, "HSE06": 0.005, "PBEsol": 0.001}, "r2SCAN": {"without_the_guest": {"stacking": "hexagonal", "neighbours_ang": "3 As at 2.458, 1 As at 2.467"}, "neighbours_ang": "3 As at 2.462, 1 As at 2.472", "move_off_the_site_ang": 0.0, "bader_charge_e": 0.5, "gap_on_a_mesh_that_misses_the_band_edges_eV": 1.44}}, {"height_ang": 3.7, "segregation_energy_eV": {"r2SCAN": -0.006, "HSE06": -0.007, "PBEsol": -0.005}, "r2SCAN": {"without_the_guest": {"stacking": "cubic", "neighbours_ang": "4 As at 2.457"}, "neighbours_ang": "4 As at 2.459", "move_off_the_site_ang": 0.0, "bader_charge_e": 0.5, "gap_on_a_mesh_that_misses_the_band_edges_eV": 1.4}}, {"height_ang": 10.25, "segregation_energy_eV": {"r2SCAN": 0.0}, "r2SCAN": {"without_the_guest": {"stacking": "cubic", "neighbours_ang": "4 As at 2.456"}, "neighbours_ang": "4 As at 2.461", "move_off_the_site_ang": 0.0, "bader_charge_e": 0.5, "gap_on_a_mesh_that_misses_the_band_edges_eV": 1.4}}, {"height_ang": -12.71, "role": "the reference", "stands_at_eV": 0.002, "r2SCAN": {"without_the_guest": {"stacking": "cubic", "neighbours_ang": "4 As at 2.456"}, "neighbours_ang": "4 As at 2.460", "move_off_the_site_ang": 0.01, "bader_charge_e": 0.5, "gap_on_a_mesh_that_misses_the_band_edges_eV": 1.4}}], "clean_fault_r2SCAN": {"energy_mJ_per_m2": 51.6, "expansion_along_the_normal_ang": 0.034, "volume_for_each_site_ang3": 22.84}, "perfect_crystal_r2SCAN": {"space_group": "F-43m (216)", "unstrained_cell_to_which_the_indices_refer": {"a_ang": 5.672, "b_ang": 5.672, "c_ang": 5.672, "alpha": 90.0, "beta": 90.0, "gamma": 90.0}, "bulk_modulus_at_fixed_shape_and_sites_GPa": 74, "unstrained_gap_on_its_own_denser_mesh_eV": 0.98}, "structures_r2SCAN": {"about": "The atoms are those nearest the guest, in Å from it, with z along the fault's normal.", "cell_ang": [[12.032, -6.947, 0.0], [0.0, 13.893, 0.0], [0.0, 0.0, 26.231]], "at_a_height_of_0.41_ang": ["Ge 0.000 0.000 0.000", "As -2.006 -1.158 -0.828", "As -0.001 2.316 -0.829", "As 2.005 -1.159 -0.829", "As 0.000 0.000 2.470", "Ga 2.035 3.471 0.020", "Ga 4.024 0.027 0.021", "Ga 1.986 -3.500 0.021", "Ga -2.038 3.471 0.021", "Ga -4.026 0.026 0.021", "Ga -1.990 -3.500 0.021", "Ga -2.034 -1.174 3.285", "Ga 0.000 2.348 3.285", "Ga 2.034 -1.174 3.285", "Ga -0.001 2.305 -3.329", "Ga 1.996 -1.154 -3.329", "Ga -1.998 -1.154 -3.328", "As -0.002 -0.001 -4.143"], "at_the_reference": ["Ge 0.000 0.000 0.000", "As 0.002 0.000 2.459", "As -2.007 1.160 -0.825", "As 2.009 1.158 -0.824", "As 0.002 -2.318 -0.825", "Ga -4.024 -0.027 0.015", "Ga -2.034 -3.473 0.015", "Ga -2.033 -1.175 3.270", "Ga -1.989 3.500 0.014", "Ga 1.992 3.499 0.015", "Ga 0.002 2.350 3.271", "Ga 4.028 -0.026 0.015", "Ga 2.038 -1.176 3.270", "Ga 2.037 -3.475 0.014", "Ga -1.989 1.148 -3.313", "Ga 1.994 1.149 -3.312", "Ga 0.003 -2.300 -3.313"]}, "run_times": ["r²SCAN relaxation of the perfect crystal, in VASP (2 atoms): 119 s on 16 vCPUs (AMD EPYC).", "r²SCAN relaxation of a fault, with single points of it and of the perfect crystal, in VASP, 2 runs (16 to 28 atoms): 490 to 1,175 s each on 32 vCPUs (AMD EPYC).", "a search of a guest's sites and forms on the learned potential PET-MAD (192 atoms): 88 s on 16 vCPUs (AMD EPYC).", "r²SCAN runs of the wide cell without a guest, in VASP, 2 runs (192 atoms): 622 to 1,644 s each on 32 vCPUs (AMD EPYC).", "r²SCAN relaxation and single point of a guest at one site, in VASP, 5 runs (192 atoms): 1,610 to 2,089 s each on 32 vCPUs (AMD EPYC).", "HSE06 single points on r²SCAN's structures, in VASP, 4 runs (192 atoms): 2,963 to 4,752 s each on 32 vCPUs (AMD EPYC).", "PBEsol search for the perfect crystal's volume, in VASP (2 atoms): 22 s on 16 vCPUs (Intel Xeon).", "PBEsol single points on r²SCAN's structures, in VASP, 4 runs (192 atoms): 271 to 548 s each on 32 vCPUs (AMD EPYC)."]}